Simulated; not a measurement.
{"property": "nucleation of a metal on a surface: a small cluster, flat against heaped", "metal": "Pt", "atoms": 4, "substrate": "graphene", "series": ["Pt clusters on graphene, by the number of atoms", "Clusters of 4 atoms on graphene, by the metal", "Clusters of 4 Pt atoms, by the substrate"], "slab": "It's one free-standing layer. Its cell has 50 atoms.", "method": "Plane-wave PAW DFT, with a dipole correction, a 4×4 k-mesh and 0.05 eV of Gaussian smearing, from which the energies are extrapolated to none. r²SCAN+rVV10 (cutoff 570 eV) chose the structures. PBEsol (420 eV) and rev-vdW-DF2 (420 eV) relaxed those again wherever they give a value, with no wider search. Each of these has its own lattice constant. In the DFT code each final energy had a search for lower electronic states with collinear spins, which doesn't try every magnetic order. There is no spin–orbit, zero-point or thermal term, and no vibrations were calculated. The free atom is in each method's lowest state, which needn't be the real atom's.", "search": "The learned potentials PET-MAD-S v1.6.0 and PET-OMat-S v1.0.0 (with D3) and a third one relaxed 450 random, grown and altered starts, and any that split or came within 4.3 Å of its periodic image was dropped. r²SCAN+rVV10 at 450 eV on a 2×2 k-mesh shifted off Γ began to relax 23 of their low structures, and went on with 9, of which 2 had the full settings. A potential also chose some of the relaxations' steps, but every structure here ends on DFT's own forces (at most 0.06 eV/Å, or 0.08 in the other relaxed methods).", "definitions": "A cluster is heaped if an atom sits on top of others, or stands over 1.2 Å above one and clearly further from the slab, so an upright one counts. Any other is called flat, and can be tilted, puckered or even three-dimensional. Either may be a saddle. One under which a bond of the slab has parted counts apart, as reacted. Reactions, alloying and defects weren't searched for. But for their difference, the energies are of the lower of flat and heaped, and a positive binding is a gain.", "known_errors": "This method missed our own marks against measurements. In r²SCAN+rVV10, dimers' binding on metals had a median error of 47% (0.09 eV; always guessing the measured median gives 34%), too strong in 6 of 14, with the right sign in 10 of 11 changes over 0.1 eV. Lone atoms' binding, nearly all on metals, had a median error of 26% (0.53 eV; always guessing the measured median gives 15%), too strong in 21 of 26, with the right sign in 48 of 62 changes over 0.1 eV. Whether the flat cluster of six is the lower gave the observed wetting in 50 of 59 pairs, and wrongly said 'wets' in 9 and 'does not wet' in 0, while guessing that metals alone are wetted gets 50. No nitride, silica or passivated face was among these. A search of twice the effort from another seed, on 25 random pairs of this sort, ended over 0.1 eV lower for 8 of 129 structures and as much higher for 1 (by at most 1.2 eV, or 11% of that one's binding against free atoms). It found 6 forms that the first hadn't, and missed 3. With a denser mesh (and a metal one layer thicker) or a wider sheet, the binding per atom of 12 clusters of four against free atoms moved by at most 0.09 eV (2%). Heaped less flat moved by at most 0.11 eV (10% of its mean size), but for one case whose new search missed the lowest heap, by 2.0 eV.", "doubts": ["Some of these results are doubtful; see the notes after them."], "energies_eV": {"heaped less flat, for the whole cluster (positive if flat is lower)": {"r²SCAN+rVV10": -1.77, "PBEsol": -1.62, "rev-vdW-DF2": -1.51}, "binding per atom, against lone adatoms": {"r²SCAN+rVV10": 1.58, "PBEsol": 1.53, "rev-vdW-DF2": 1.44}, "binding of the last atom, against a lone adatom": {"r²SCAN+rVV10": 2.26, "PBEsol": 2.08, "rev-vdW-DF2": 1.96}, "energy per atom over the bulk metal": {"r²SCAN+rVV10": 2.78, "PBEsol": 2.77, "rev-vdW-DF2": 2.6}, "binding per atom, against free atoms": {"r²SCAN+rVV10": 3.33, "PBEsol": 3.65, "rev-vdW-DF2": 3.3}, "binding against two clusters, of 2 and 2 atoms": {"r²SCAN+rVV10": 3.3, "PBEsol": 3.52, "rev-vdW-DF2": 3.12}}, "agreement_on_the_sign": {"heaped less flat, for the whole cluster (positive if flat is lower)": "all 3 methods agree", "binding per atom, against lone adatoms": "all 3 methods agree"}, "changes_of_form": ["Of the flat structures that r²SCAN+rVV10 followed, 4 became heaped. So the one that is given may be barely stable, or a saddle."], "structures_in_r²SCAN+rVV10": {"surface_cell_ang": [[12.27, 0.0], [6.14, 10.63]], "flat": {"shape": "planar", "raised_atoms": 0, "distances_between_neighbours_ang": [2.54, 2.54, 2.55, 2.55], "each_atom's_nearest_in_the_slab_ang": ["C 2.19", "C 2.19", "C 2.19", "C 2.19"], "heights_over_the_clean_slab's_highest_atom_but_H_ang": [2.36, 2.36, 2.36, 2.36], "largest_move_of_a_slab_atom_but_H_ang": 0.18, "bader_charge_e": 0.22, "atoms'_Hirshfeld_moments_muB": [0.5, 0.5, 0.5, 0.5], "moment_of_the_cell_muB": 2.0, "work_function_eV": 4.49, "binding_within_the_cluster_lifted_off_and_frozen_eV": 10.64, "binding_of_that_frozen_cluster_to_the_slab_eV": 0.89, "distance_to_its_periodic_image_ang": 8.8, "atoms_from_its_middle_ang": ["Pt 1.74 -0.46 0.00", "Pt 0.47 1.74 0.00", "Pt -1.74 0.46 0.00", "Pt -0.47 -1.74 0.00"], "nearest_slab_atoms_ang": ["C -0.61 -1.78 -2.18", "C 0.61 1.78 -2.18", "C 1.84 -0.36 -2.18", "C -1.84 0.36 -2.18", "C 0.63 -2.51 -2.29", "C -0.63 2.51 -2.29", "C 1.85 -1.80 -2.29", "C -1.86 1.80 -2.29", "C -0.60 -0.34 -2.38", "C 0.60 0.35 -2.38", "C 3.09 0.36 -2.30", "C -1.86 -2.49 -2.30", "C 1.85 2.49 -2.30", "C -3.09 -0.36 -2.30", "C 0.62 -3.91 -2.37", "C -0.62 3.91 -2.37", "C 3.08 -2.49 -2.37"]}, "heaped": {"shape": "three-dimensional", "raised_atoms": 2, "distances_between_neighbours_ang": [2.51, 2.51, 2.59, 2.59, 2.59, 2.59], "each_atom's_nearest_in_the_slab_ang": ["C 2.22, C 2.22", "C 4.08", "C 4.05", "C 2.22, C 2.22"], "heights_over_the_clean_slab's_highest_atom_but_H_ang": [2.29, 4.2, 4.16, 2.29], "largest_move_of_a_slab_atom_but_H_ang": 0.19, "bader_charge_e": 0.15, "atoms'_Hirshfeld_moments_muB": [0.5, 0.5, 0.5, 0.5], "moment_of_the_cell_muB": 2.0, "work_function_eV": 4.2, "binding_within_the_cluster_lifted_off_and_frozen_eV": 11.12, "binding_of_that_frozen_cluster_to_the_slab_eV": 2.18, "distance_to_its_periodic_image_ang": 9.8, "atoms_from_its_middle_ang": ["Pt -0.62 -1.10 -0.94", "Pt 1.07 -0.62 0.96", "Pt -1.10 0.63 0.93", "Pt 0.64 1.08 -0.94"], "nearest_slab_atoms_ang": ["C -1.23 -0.72 -3.04", "C 0.01 1.42 -3.04", "C 0.03 -1.45 -3.04", "C 1.27 0.70 -3.04", "C -1.23 0.71 -3.12", "C 1.27 -0.73 -3.12", "C 0.02 2.85 -3.18", "C -2.46 -1.44 -3.18", "C 0.02 -2.87 -3.17", "C 2.49 1.42 -3.17"]}}, "lone_adatom": {"binding_against_the_free_atom_eV": {"r²SCAN+rVV10": 1.74, "PBEsol": 2.11, "rev-vdW-DF2": 1.87}, "in_r²SCAN+rVV10": {"each_atom's_nearest_in_the_slab_ang": ["C 2.07, C 2.08"], "heights_over_the_clean_slab's_highest_atom_but_H_ang": [2.22], "largest_move_of_a_slab_atom_but_H_ang": 0.27, "bader_charge_e": 0.02, "atoms'_Hirshfeld_moments_muB": [0.0], "moment_of_the_cell_muB": 0.0, "work_function_eV": 4.14}}, "free_atom's_unpaired_electrons": {"r²SCAN+rVV10": 2.0, "PBEsol": 2.0, "rev-vdW-DF2": 2.0}, "bulk_metal_cohesive_energy_eV": {"r²SCAN+rVV10": 6.11, "PBEsol": 6.41, "rev-vdW-DF2": 5.9}, "clean_slab_in_r²SCAN+rVV10": {"work_function_eV": 4.27}, "other_runs": "Those of the lone adatom, the clean slab and the other references are in this pair's record of two atoms, and each smaller cluster's in its own.", "notes_on_the_results": {"doubts": ["The program questioned the state or energy of the free atom in PBEsol (fractionally_occupied_shell) and the free atom in rev-vdW-DF2 (fractionally_occupied_shell)."]}, "run_times": ["relaxations with a learned potential, and not DFT, 5 runs (54 atoms): 1 to 12 s each on one shared H100.", "search for a cluster's structures on the learned potential PET-MAD-S v1.6.0 (54 atoms): 182 s on 8 vCPUs (Intel Xeon).", "search for a cluster's structures on the learned potential PET-OMat-S v1.0.0 (54 atoms): 204 s on 8 vCPUs (Intel Xeon).", "r²SCAN+rVV10 points of a first look at a cluster, in the DFT code, 9 runs (54 atoms): 42 to 131 s each on 8 vCPUs (AMD EPYC, AMD EPYC 9755, Intel Xeon).", "r²SCAN+rVV10 points of a first look at a cluster (first steps chosen on PET-MAD-S v1.6.0, corrected to them), in the DFT code, 7 runs (54 atoms): 75 to 117 s each on 8 vCPUs (AMD EPYC, Intel Xeon).", "r²SCAN+rVV10 points of a first look at a cluster (first steps chosen on PET-OMat-S v1.0.0, corrected to them), in the DFT code, 7 runs (54 atoms): 55 to 221 s each on 8 vCPUs (AMD EPYC, Intel Xeon).", "r²SCAN+rVV10 points that relax a cluster (first steps chosen on PET-OMat-S v1.0.0, corrected to them), in the DFT code, 2 runs (54 atoms): 193 to 1,688 s each on 8 vCPUs (AMD EPYC, Intel Xeon).", "r²SCAN+rVV10 points that relax a cluster (first steps chosen on PET-MAD-S v1.6.0, corrected to them), in the DFT code, 2 runs (54 atoms): 100 to 223 s each on 8 vCPUs (Intel Xeon).", "r²SCAN+rVV10 points that relax a cluster, in the DFT code, 5 runs (54 atoms): 26 to 1,111 s each on 8 vCPUs (AMD EPYC, AMD EPYC 9755, Intel Xeon).", "r²SCAN+rVV10 points that relax a cluster, with the search for lower states (first steps chosen on PET-MAD-S v1.6.0, corrected to them), in the DFT code, 2 runs (54 atoms): 493 to 555 s each on 16 vCPUs (AMD EPYC 9755, Intel Xeon).", "PBEsol points that relax a cluster, with the search for lower states (first steps chosen on PET-MAD-S v1.6.0, corrected to them), in the DFT code, 2 runs (54 atoms): 137 to 183 s each on 16 vCPUs (AMD EPYC, Intel Xeon).", "rev-vdW-DF2 points that relax a cluster, with the search for lower states (first steps chosen on PET-MAD-S v1.6.0, corrected to them), in the DFT code, 2 runs (54 atoms): 129 to 299 s each on 16 vCPUs (AMD EPYC, AMD EPYC 9755).", "r²SCAN+rVV10 single points of a cluster lifted off its slab, with the search for lower states, in the DFT code, 2 runs (4 atoms): 188 to 817 s each on 8 vCPUs (Intel Xeon)."]}